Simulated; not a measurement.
{"formula": "NiZr6Br15", "space_group": "Im-3m", "property": "plasma frequency and Fermi velocity", "method": {"name": "r²SCAN+rVV10", "program": "The DFT code and BoltzTraP2 26.3.1", "known_error": "In our tests on 28 metals, its plasma frequencies missed the measured ones by 13% in the median and were mostly too high, most of all in the magnets Fe and FeSn, at 1.7 and 2.6 times the measured."}, "notes": ["BoltzTraP2 interpolated the bands from 47 irreducible k-points. The sums over the Fermi surface are at 300 K, without spin–orbit coupling. The plasma frequency is Drude's, unscreened. All electrons are taken to have one mean free path λ, which isn't calculated. Correlations that make electrons heavier are left out.", "These are the figures of the magnetic order that is given, and can change much with that order.", "The remaining notes are on the crystal's structure and ground state.", "Without a U, r²SCAN+rVV10 can turn an insulating oxide or halide with moments into a metal.", "r²SCAN+rVV10 can give a metal moments that are too large, or that the real one lacks, and can choose the wrong order."], "values": {"plasma_frequency_eV": 0.94, "rms_fermi_velocity_1e5_m_per_s": 1.48, "resistivity_times_mean_free_path_1e-16_ohm_m2": 86.0, "spin_polarisation_of_current_percent": 99}, "structure": {"cell": {"a": 10.672}, "sites": [["Ni", "2a", 0, 0, 0], ["Zr", "12e", 0.2351, 0, 0], ["Br", "6b", 0, 0.5, 0.5], ["Br", "24h", 0, 0.2507, 0.2507]], "relaxed_in": "r²SCAN+rVV10", "starting_structure": "a guess, made by putting other elements into another crystal's structure, and relaxing or resizing it with learned potentials"}, "ground_state": {"method": "r²SCAN+rVV10", "program": "dft", "energy_above_hull_meV_per_atom": 0, "magnetic_order": "ferromagnetic"}, "notes_on_the_results": {"notes": ["The mean plasma frequency is 0.94 eV for the majority spin and 0.08 eV for the minority spin, which add in squares. In these sums the two spins have 0.42 and 0.01 states per eV and atom, with root-mean-square velocities of 1.49 and 1.06 × 10⁵ m/s. With one relaxation time, the current's spin polarisation is 99%, in favour of the majority spin.", "The remaining notes are on the crystal's structure and ground state.", "The ground state's Fermi level lies about 0.2 eV above a gap of about 0.8 eV, with 1 electron between them for every 22 atoms."]}, "run_times": {"this_property": ["r²SCAN+rVV10 single point with band energies, 5 runs (22 atoms, 6×6×6 k-mesh, spin-polarised): from 28 s (bands at 20 k-points) to 2.8 min (bands at 320 k-points) on 16 vCPUs (Intel Xeon), summing to 7.6 min.", "BoltzTraP2, band interpolation and Boltzmann transport, 3 runs (22 atoms, 6 bands): from 2 s (10 irreducible k-points) to 3 s (47 irreducible k-points) on 4 vCPUs (AMD EPYC), summing to 7 s.", "Together these used 2.0 vCPU-hours."]}}